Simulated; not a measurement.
{"formula": "YPt3Sb", "space_group": "I4mm", "property": "plasma frequency and Fermi velocity", "method": {"name": "r²SCAN", "program": "The DFT code and BoltzTraP2 26.3.1", "known_error": "In our tests on 28 metals, its plasma frequencies missed the measured ones by 13% in the median and were mostly too high, most of all in the magnets Fe and FeSn, at 1.7 and 2.6 times the measured."}, "notes": ["BoltzTraP2 interpolated the bands from 187 irreducible k-points. The sums over the Fermi surface are at 300 K, without spin–orbit coupling. The plasma frequency is Drude's, unscreened. All electrons are taken to have one mean free path λ, which isn't calculated. Correlations that make electrons heavier are left out."], "caution": "The crystal's structure or ground state is in some doubt; see the notes after the results.", "structure": {"cell": {"a": 4.08, "c": 12.119}, "sites": [["Y", "2a", 0, 0, 0], ["Pt", "2a", 0, 0, 0.4538], ["Pt", "4b", 0, 0.5, 0.2998], ["Sb", "2a", 0, 0, 0.6618]], "relaxed_in": "r²SCAN", "starting_structure": "a guess, made by putting other elements into a known structure and scaling its cell"}, "values": {"plasma_frequency_eV": 3.6, "rms_fermi_velocity_1e5_m_per_s": 5.03, "resistivity_times_mean_free_path_1e-16_ohm_m2": 19.4, "lowest_plasma_frequency_eV": 3.4, "highest_plasma_frequency_eV": 3.98, "resistivity_times_mean_free_path_along_best_axis_1e-16_ohm_m2": 17.5, "resistivity_times_mean_free_path_along_worst_axis_1e-16_ohm_m2": 20.6}, "ground_state": {"method": "r²SCAN", "program": "dft", "energy_above_hull_meV_per_atom": 131, "magnetic_order": "none"}, "notes_on_the_results": {"notes": ["The plasma frequency is 3.40 eV in the ab plane and 3.98 along c, with a root mean square of 3.60. On their own k-mesh, these sums have 0.40 states per eV and atom at the Fermi level.", "The resistivity times λ is 20.6 × 10⁻¹⁶ Ω m² in the ab plane and 17.5 along c, with a harmonic mean of 19.4.", "The remaining notes are on the crystal's structure and ground state.", "The crystal's relaxation moved far from the starting structure."]}, "run_times": {"this_property": ["r²SCAN single point with band energies, 3 runs (5 atoms, 512 k-points): from 15 s (bands at 87 k-points) to 22 s (bands at 320 k-points) on 4 vCPUs (AMD EPYC), summing to 57 s.", "BoltzTraP2, band interpolation and Boltzmann transport, 2 runs (5 atoms, 4 bands): 5 s (87 irreducible k-points) and 6 s (187 irreducible k-points) on 4 vCPUs (AMD EPYC).", "Together these used 4.5 vCPU-minutes."]}}